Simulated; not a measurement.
{"series": "Pairs of Ga on a site of Si with a defect on a site of Si in 4H-SiC, at the charge -1", "what_changes": "the partner", "about": "These values are gathered from the members' own records, and the series may have further members that aren't given here. A pair of members is compared in the methods that have both. The methods disagree on it if two put it in opposite orders, each by more than any stated margin, and it's otherwise too close to tell if one is within that margin. Signs are counted likewise. A percentage is null where the mean size is within the margin. Agreement between methods doesn't show that they're right.", "quantities": [{"quantity": "the relaxation volume with the Fermi level tied to the valence band's edge, in Å³", "methods_and_checks": ["Plane-wave PAW DFT, from supercells' stresses, with each method on its own lattice. Against measurements, and as a share of their mean size, HSE06 missed the volumes of 12 dopants in Si, Ge, GaAs and diamond by 20% on average, the pressure shifts of 16 levels in Si, Ge, GaAs and InP by 19%, and the traceless dipoles of 6 defects in Si and diamond by 26%, with every clear sign right. Most of those levels' shifts are largely the band's own. No other host was checked, and so no oxide or nitride."], "members": [{"member": "B on a site of Si", "HSE06": -1.9, "DD-r²SCAN": -1.8, "r²SCAN": -2.1}, {"member": "Be on a site of Si", "HSE06": 3.7, "DD-r²SCAN": 4.1, "HSEsol": 3.2}, {"member": "C on a site of Si", "HSE06": -5.6, "DD-r²SCAN": -5.4, "r²SCAN": -5.5}, {"member": "Ga on a site of Si", "HSE06": 8.9, "DD-r²SCAN": 8.7, "r²SCAN": 8.5}, {"member": "Mg on a site of Si", "HSE06": 12.0, "DD-r²SCAN": 11.9, "r²SCAN": 11.6}, {"member": "Sc on a site of Si", "HSE06": 13.5, "DD-r²SCAN": 13.5, "r²SCAN": 13.4, "HSEsol": 13.0}, {"member": "vanadium on a site of Si", "HSE06": 8.3, "DD-r²SCAN": 8.3, "r²SCAN": 8.2}], "agreement": {"margin": 0.7, "all methods": {"on_each_member's_sign": {"agree": 7, "disagree": 0}, "on_each_pair's_order": {"agree": 20, "disagree": 0, "too_close_to_tell": 1}}, "DD-r²SCAN against HSE06": {"on_each_member's_sign": {"agree": 7, "disagree": 0}, "on_each_pair's_order": {"agree": 20, "disagree": 0, "too_close_to_tell": 1}, "mean_difference": 0.0571, "mean_absolute_difference_as_percent_of_the_mean_size": 1.9, "mean_absolute_difference_in_changes_between_members_as_percent_of_their_mean_size": 2.8}, "r²SCAN against HSE06": {"on_each_member's_sign": {"agree": 6, "disagree": 0}, "on_each_pair's_order": {"agree": 14, "disagree": 0, "too_close_to_tell": 1}, "mean_difference": -0.183, "mean_absolute_difference_as_percent_of_the_mean_size": 2.6, "mean_absolute_difference_in_changes_between_members_as_percent_of_their_mean_size": 2.5}, "HSEsol against HSE06": {"on_each_member's_sign": {"agree": 2, "disagree": 0}, "on_each_pair's_order": {"agree": 1, "disagree": 0}, "mean_difference": -0.5, "mean_absolute_difference_as_percent_of_the_mean_size": 5.8, "mean_absolute_difference_in_changes_between_members_as_percent_of_their_mean_size": 0.0}}}]}